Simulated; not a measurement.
{"material": "Amm2 BaTiO₃(010) on Pnma P₂O₅(100)", "family": "junctions of semiconductors and insulators", "design": {"substrate": "P2O5", "film": "BaTiO3 Amm2", "fit": 1}, "method": "One abrupt interface between two stoichiometric slabs in vacuum, at 0 K, with the film strained to the substrate. Indices are on the axes of each space group's standard setting. Each crystal was relaxed beforehand in r²SCAN+rVV10 in VASP. The learned potential PET-MAD ranked its faces and endings, and with D3 chose the arrangement, and but for magnetic metals and some other magnets set the film's thinning and inner displacements and each slab's far face, which DFT holds as they are. r²SCAN+rVV10 in our DFT code (PAW, 480 eV, dipole correction) relaxed up to 6 Å on each side of the interface, and the same atoms of each slab alone, for up to three pairs of endings. The values are those of the pair with the highest work of separation less the cost of its two cuts, which is the potential's less what the bare slabs gain in DFT. Band edges are those of the unstrained bulk crystals in HSE06, plus any spin–orbit shift from r²SCAN in VASP, lined up by the atoms' potentials in each slab's middle, and followed to the interface along any field there.", "check_against_measurements": {"summary": "The valence offsets were compared with published measurements on 103 pairs, whatever face was measured, and the conduction offsets on 40, many of them derived from measured gaps. They were 0.91 and 0.93 eV off (root mean square). Half of the valence offsets were within 0.38 eV, but 19 missed by over 1 eV, and the worst by 3.9 eV. Sorted afterwards, those with a face that is said to be made neutral by a partly filled plane, or with a warning of a field, did no better than predicting no change, and those with a gap of over 6 eV were about 1.2 eV off. The work and the dipole are unchecked. About a fifth of the library was added after this comparison: most of its magnets, ordered alloys and semimetals, every crystal of over 24 atoms, and those with Pr, Nd or a noble gas.", "properties": {"valence offset": {"bar": "missed, with a mean error in a change of 0.92 eV, against a bar of 0.35 and 1.76 for predicting no change", "least_change_taken_as_resolved": "0.95 eV"}, "conduction offset": {"bar": "missed, with a mean error in a change of 0.70 eV, against a bar of 0.35 and 1.42 for predicting no change", "least_change_taken_as_resolved": "0.95 eV"}}}, "warnings": ["Only those faces of P₂O₅ that have small cells were tried, so it may have one of lower energy.", "Nothing tests how far the two crystals would react in time, or whether this interface could be grown. Other faces, endings or oxygen contents can give very different values."], "caution": "Some of these results are doubtful; see the notes after them.", "substrate": {"formula": "P2O5", "space_group": "Pnma", "lattice_lengths_A": [9.046, 4.888, 7.095], "face": "(100)", "cells_in_the_ending": 1, "outer_planes_before_relaxing": "O, P at 1.4 Å, O₃ at 1.7 Å, PO at 2.6 Å", "on_the_relaxed_bare_face": "each element's outermost atom lies at a depth of 0.0 Å for O and 1.3 Å for P", "hse06_gap_eV": 7.61, "r2scan_rvv10_gap_without_spin_orbit_coupling_eV": 6.35, "spin_orbit_coupling_included": false, "bare_ionisation_energy_eV": 10.94, "bare_electron_affinity_eV": 3.33}, "film": {"formula": "BaTiO3", "space_group": "Amm2", "lattice_lengths_A": [3.972, 5.668, 5.683], "face": "(010)", "cells_in_the_ending": 1, "outer_planes_before_relaxing": "O, BaTiO at 1.4 Å, O₂ at 2.8 Å (the cut goes through a plane of O₂, and leaves it partly filled, with O)", "on_the_relaxed_bare_face": "each element's outermost atom lies at a depth of 0.0 Å for O, 1.0 Å for Ba and 1.2 Å for Ti", "note": "The lattice lengths are the unstrained crystal's, and the bare levels the strained film's.", "hse06_gap_eV": 3.52, "r2scan_rvv10_gap_without_spin_orbit_coupling_eV": 2.44, "spin_orbit_coupling_included": true, "bare_ionisation_energy_eV": 6.98, "bare_electron_affinity_eV": 3.46}, "fit": "3 cells of BaTiO₃(010) on 2 of P₂O₅(100), with [10-1] along [001], in 69.4 Å² and 217 atoms; the film is strained by +2.5% and −0.1% in the plane and −0.2% along its normal", "values": {"valence_offset_eV": 1.8, "conduction_offset_eV": -2.3, "work_of_separation_J_per_m2": 1.18, "shortest_distance_across_A": 1.5, "interface_dipole_eV": -2.17, "alignment": "straddling (type I), with the lower conduction edge in BaTiO₃ and the higher valence edge in BaTiO₃"}, "standard_errors": {}, "definitions": {"valence_offset_eV": "The film's valence edge less the substrate's.", "conduction_offset_eV": "The film's conduction edge less the substrate's.", "work_of_separation_J_per_m2": "The energy to part the interface into two relaxed slabs, with the film still strained.", "shortest_distance_across_A": "The shortest distance between an atom of the substrate and one of the film.", "interface_dipole_eV": "How far joining raises the film's levels against the substrate's, from where a common vacuum level puts them."}, "search": ["the learned potential PET-MAD, with D3's dispersion, relaxed 32 placings, and has a work of separation of 0.99 J/m² for this one", "P₂O₅ ends, before relaxing and in one cell of its face, in O, P at 1.4 Å, O₃ at 1.7 Å, PO at 2.6 Å", "BaTiO₃ ends, before relaxing and in one cell of its face, in O, BaTiO at 1.4 Å, O₂ at 2.8 Å (the cut goes through a plane of O₂, and leaves it partly filled, with O)"], "other_endings": [], "bonding": "shortest distance across 1.50 Å (O–P, the film's atom first); contacts within 1.17 times their covalent radii and 0.7 Å of both atoms' shortest: O–P 1.4 per nm² at 1.50 Å, Ti–O 2.9 per nm² at 2.21–2.41 Å, Ba–O 8.7 per nm² at 2.75–3.10 Å, Ba–P 1.4 per nm² at 3.51 Å", "structure": {"cell_A": [[0.0, 7.095, 0.0], [-9.775, 0.0, 0.0], [0.0, 0.0, 51.84]], "symbols": "O P O O O O P P O O O O P O O P O O O O P P O O O O P O O P O O O O P P O O O O P O O P O O O O P P O O O O P O O P O O O O P P O O O O P O O P O O O O P P O O O O P O O P O O O O P P O O O O P O O P O O O O P P O O O O P O O Ba Ti O O O Ba Ti O O O Ba Ti O O O Ba Ti O O O Ba Ti O O O Ba Ti O O O Ba Ti O O O Ba Ti O O O Ba Ti O O O Ba Ti O O O Ba Ti O O O Ba Ti O O O Ba Ti O O O Ba Ti O O O Ba Ti O O O Ba Ti O O O Ba Ti O O O Ba Ti O O O Ba Ti O O O Ba Ti O O O Ba Ti O O", "substrate_atoms": 112, "positions_from_the_learned_potential_A": [[-1.24, 6.56, 6.54], [-1.22, 5.93, 7.84], [-9.77, 4.97, 8.12], [-2.44, 4.96, 8.13], [-1.22, 2.23, 8.24], [-1.22, 6.87, 9.12], [-3.66, 4.91, 9.13], [-1.22, 1.34, 9.38], [-3.67, 3.37, 9.48], [-3.67, 5.88, 10.2], [-4.88, 1.43, 10.37], [-2.45, 1.43, 10.37], [-3.67, 2.37, 10.69], [-1.22, 4.16, 11.04], [-3.67, 2.89, 12.04], [-1.22, 4.65, 12.41], [-0.01, 5.58, 12.75], [-2.44, 5.58, 12.75], [-1.22, 1.13, 12.84], [-1.22, 3.62, 13.58], [-3.67, 5.63, 13.73], [-1.22, 2.08, 13.92], [-3.67, 0.07, 14.07], [-3.67, 4.67, 14.82], [-4.88, 2.03, 14.9], [-2.45, 2.03, 14.9], [-3.67, 1.11, 15.24], [-1.22, 6.48, 15.57], [-3.67, 0.62, 16.61], [-1.22, 5.99, 16.94], [-0.01, 5.06, 17.28], [-2.44, 5.06, 17.28], [-1.22, 2.42, 17.36], [-1.22, 7.03, 18.11], [-3.67, 5.02, 18.26], [-1.22, 1.47, 18.44], [-3.67, 3.48, 18.59], [-3.67, 5.97, 19.34], [-4.88, 1.51, 19.42], [-2.45, 1.51, 19.42], [-3.66, 2.44, 19.77], [-1.28, 4.21, 20.07], [-3.68, 2.9, 21.14], [-1.21, 4.64, 21.47], [-9.76, 5.58, 21.75], [-2.42, 5.59, 21.89], [-1.25, 1.09, 22.0], [-1.06, 3.6, 22.57], [-3.62, 5.63, 22.89], [-1.49, 2.08, 23.02], [-3.63, 0.08, 23.31], [-3.63, 4.77, 24.06], [-5.04, 2.0, 24.11], [-2.57, 2.26, 23.99], [-4.48, 0.56, 24.59], [-5.61, 6.71, 24.93], [-6.12, 6.56, 6.54], [-6.11, 5.93, 7.84], [-4.88, 4.97, 8.12], [-7.32, 4.96, 8.13], [-6.11, 2.23, 8.24], [-6.11, 6.87, 9.12], [-8.55, 4.91, 9.13], [-6.11, 1.34, 9.38], [-8.56, 3.37, 9.48], [-8.56, 5.88, 10.2], [-9.77, 1.43, 10.37], [-7.34, 1.43, 10.37], [-8.55, 2.37, 10.69], [-6.11, 4.16, 11.04], [-8.55, 2.89, 12.04], [-6.11, 4.65, 12.41], [-4.89, 5.58, 12.75], [-7.32, 5.58, 12.75], [-6.11, 1.13, 12.84], [-6.11, 3.62, 13.58], [-8.55, 5.63, 13.73], [-6.11, 2.08, 13.92], [-8.55, 0.07, 14.07], [-8.55, 4.67, 14.82], [-9.77, 2.03, 14.9], [-7.34, 2.03, 14.9], [-8.55, 1.11, 15.24], [-6.11, 6.48, 15.57], [-8.55, 0.62, 16.61], [-6.11, 5.99, 16.94], [-4.89, 5.06, 17.28], [-7.32, 5.06, 17.28], [-6.11, 2.42, 17.36], [-6.11, 7.03, 18.11], [-8.55, 5.02, 18.26], [-6.11, 1.47, 18.44], [-8.55, 3.48, 18.59], [-8.55, 5.97, 19.34], [-9.77, 1.51, 19.42], [-7.34, 1.51, 19.42], [-8.56, 2.44, 19.77], [-6.09, 4.21, 20.17], [-8.54, 2.94, 21.14], [-6.1, 4.66, 21.55], [-4.9, 5.57, 21.99], [-7.27, 5.64, 21.92], [-6.16, 1.08, 21.96], [-6.14, 3.61, 22.72], [-8.6, 5.58, 22.79], [-6.2, 2.07, 23.02], [-8.64, 0.03, 23.12], [-8.64, 4.67, 23.91], [-0.17, 1.91, 24.16], [-7.52, 2.01, 23.87], [-8.68, 1.06, 24.23], [-8.62, 0.62, 25.67], [-0.64, 5.47, 45.3], [-9.6, 3.11, 44.25], [-9.69, 6.44, 44.06], [-7.87, 5.6, 44.14], [-0.56, 5.54, 42.64], [-8.67, 0.89, 42.8], [-7.97, 5.48, 41.29], [-8.08, 1.9, 41.34], [-9.51, 3.11, 41.34], [-8.7, 0.8, 39.93], [-0.56, 5.53, 39.89], [-9.62, 3.12, 38.5], [-9.7, 6.64, 38.5], [-7.87, 5.48, 38.5], [-0.56, 5.53, 37.11], [-8.7, 0.8, 37.06], [-7.99, 5.49, 35.67], [-8.07, 1.92, 35.67], [-9.5, 3.12, 35.67], [-8.7, 0.8, 34.28], [-0.56, 5.53, 34.24], [-9.62, 3.12, 32.84], [-9.7, 6.64, 32.84], [-7.87, 5.48, 32.84], [-0.59, 5.54, 31.48], [-8.72, 0.8, 31.44], [-8.05, 5.54, 30.06], [-8.14, 1.97, 30.0], [-9.55, 3.14, 30.04], [-8.71, 0.88, 28.65], [-0.63, 5.56, 28.69], [-9.62, 3.25, 26.65], [-0.09, 6.6, 27.18], [-7.98, 5.47, 27.35], [-0.83, 5.54, 26.02], [-3.9, 0.74, 45.3], [-3.08, 5.48, 44.25], [-3.17, 1.71, 44.06], [-1.36, 0.87, 44.14], [-3.82, 0.81, 42.64], [-2.15, 3.25, 42.8], [-1.45, 0.75, 41.29], [-1.56, 4.26, 41.34], [-3.0, 5.48, 41.34], [-2.19, 3.17, 39.93], [-3.82, 0.8, 39.89], [-3.1, 5.49, 38.5], [-3.18, 1.92, 38.5], [-1.36, 0.75, 38.5], [-3.82, 0.8, 37.11], [-2.19, 3.17, 37.06], [-1.47, 0.76, 35.67], [-1.55, 4.28, 35.67], [-2.99, 5.48, 35.67], [-2.19, 3.17, 34.28], [-3.82, 0.8, 34.24], [-3.1, 5.49, 32.84], [-3.18, 1.92, 32.84], [-1.36, 0.75, 32.84], [-3.81, 0.8, 31.47], [-2.21, 3.16, 31.36], [-1.44, 0.76, 30.06], [-1.56, 4.33, 29.95], [-3.01, 5.45, 30.03], [-2.16, 3.17, 28.49], [-3.8, 0.73, 28.62], [-3.27, 5.29, 26.72], [-3.11, 1.84, 27.43], [-1.32, 0.89, 27.24], [-3.54, 0.71, 25.77], [-7.16, 3.11, 45.3], [-6.34, 0.75, 44.25], [-6.43, 4.08, 44.06], [-4.61, 3.24, 44.14], [-7.08, 3.17, 42.64], [-5.41, 5.62, 42.8], [-4.71, 3.12, 41.29], [-4.82, 6.63, 41.34], [-6.26, 0.75, 41.34], [-5.45, 5.53, 39.93], [-7.07, 3.17, 39.89], [-6.36, 0.76, 38.5], [-6.44, 4.28, 38.5], [-4.62, 3.12, 38.5], [-7.08, 3.17, 37.11], [-5.44, 5.53, 37.06], [-4.73, 3.12, 35.67], [-4.81, 6.64, 35.67], [-6.24, 0.75, 35.67], [-5.45, 5.53, 34.28], [-7.07, 3.17, 34.24], [-6.36, 0.76, 32.84], [-6.44, 4.28, 32.84], [-4.62, 3.12, 32.84], [-7.08, 3.17, 31.52], [-5.45, 5.49, 31.37], [-4.72, 3.11, 30.07], [-4.82, 6.57, 29.99], [-6.21, 0.69, 30.01], [-5.37, 5.53, 28.51], [-7.07, 3.17, 28.81], [-6.47, 0.84, 27.27], [-6.62, 4.26, 27.4], [-4.48, 2.98, 27.17], [-7.06, 3.17, 26.15]], "relaxed_positions_A": [[-1.24, 6.56, 6.54], [-1.22, 5.93, 7.84], [-9.77, 4.97, 8.12], [-2.44, 4.96, 8.13], [-1.22, 2.23, 8.24], [-1.22, 6.87, 9.12], [-3.66, 4.91, 9.13], [-1.22, 1.34, 9.38], [-3.67, 3.37, 9.48], [-3.67, 5.88, 10.2], [-4.88, 1.43, 10.37], [-2.45, 1.43, 10.37], [-3.67, 2.37, 10.69], [-1.22, 4.16, 11.04], [-3.67, 2.89, 12.04], [-1.22, 4.65, 12.41], [-0.01, 5.58, 12.75], [-2.44, 5.58, 12.75], [-1.22, 1.13, 12.84], [-1.22, 3.62, 13.58], [-3.67, 5.63, 13.73], [-1.22, 2.08, 13.92], [-3.67, 0.07, 14.07], [-3.67, 4.67, 14.82], [-4.88, 2.03, 14.9], [-2.45, 2.03, 14.9], [-3.67, 1.11, 15.24], [-1.22, 6.48, 15.57], [-3.67, 0.62, 16.61], [-1.22, 5.99, 16.94], [-0.01, 5.06, 17.28], [-2.44, 5.06, 17.28], [-1.22, 2.42, 17.36], [-1.22, 7.03, 18.11], [-3.67, 5.02, 18.26], [-1.22, 1.47, 18.44], [-3.67, 3.48, 18.59], [-3.67, 5.97, 19.34], [-4.88, 1.51, 19.42], [-2.45, 1.51, 19.42], [-3.67, 2.45, 19.78], [-1.27, 3.95, 20.35], [-3.73, 2.94, 21.14], [-1.27, 4.56, 21.67], [-9.81, 5.53, 21.83], [-2.47, 5.58, 21.86], [-1.86, 1.34, 23.06], [-1.29, 3.8, 23.01], [-3.75, 5.57, 22.78], [-1.45, 2.45, 23.9], [-3.81, -0.03, 23.19], [-3.79, 4.64, 23.9], [-4.91, 2.01, 23.88], [-1.99, 2.86, 25.24], [-4.6, 0.54, 24.43], [-5.84, 6.85, 24.67], [-6.12, 6.56, 6.54], [-6.11, 5.93, 7.84], [-4.88, 4.97, 8.12], [-7.32, 4.96, 8.13], [-6.11, 2.23, 8.24], [-6.11, 6.87, 9.12], [-8.55, 4.91, 9.13], [-6.11, 1.34, 9.38], [-8.56, 3.37, 9.48], [-8.56, 5.88, 10.2], [-9.77, 1.43, 10.37], [-7.34, 1.43, 10.37], [-8.55, 2.37, 10.69], [-6.11, 4.16, 11.04], [-8.55, 2.89, 12.04], [-6.11, 4.65, 12.41], [-4.89, 5.58, 12.75], [-7.32, 5.58, 12.75], [-6.11, 1.13, 12.84], [-6.11, 3.62, 13.58], [-8.55, 5.63, 13.73], [-6.11, 2.08, 13.92], [-8.55, 0.07, 14.07], [-8.55, 4.67, 14.82], [-9.77, 2.03, 14.9], [-7.34, 2.03, 14.9], [-8.55, 1.11, 15.24], [-6.11, 6.48, 15.57], [-8.55, 0.62, 16.61], [-6.11, 5.99, 16.94], [-4.89, 5.06, 17.28], [-7.32, 5.06, 17.28], [-6.11, 2.42, 17.36], [-6.11, 7.03, 18.11], [-8.55, 5.02, 18.26], [-6.11, 1.47, 18.44], [-8.55, 3.48, 18.59], [-8.55, 5.97, 19.34], [-9.77, 1.51, 19.42], [-7.34, 1.51, 19.42], [-8.55, 2.45, 19.77], [-6.23, 4.2, 20.04], [-8.55, 2.91, 21.15], [-6.19, 4.68, 21.41], [-4.92, 5.53, 21.72], [-7.35, 5.67, 21.81], [-6.1, 1.16, 21.76], [-6.16, 3.64, 22.58], [-8.59, 5.67, 22.8], [-6.11, 2.1, 22.85], [-8.77, 0.14, 23.07], [-8.47, 4.8, 23.94], [0.15, 2.26, 24.19], [-7.34, 1.98, 23.82], [-8.56, 1.16, 24.23], [-8.49, 0.57, 25.59], [-0.54, 5.45, 45.21], [-9.49, 3.09, 44.16], [-9.58, 6.42, 43.97], [-7.77, 5.58, 44.05], [-0.45, 5.52, 42.55], [-8.56, 0.87, 42.71], [-7.86, 5.46, 41.2], [-7.98, 1.88, 41.25], [-9.41, 3.09, 41.25], [-8.6, 0.78, 39.84], [-0.45, 5.51, 39.8], [-9.51, 3.1, 38.41], [-9.6, 6.63, 38.41], [-7.77, 5.46, 38.41], [-0.45, 5.51, 37.02], [-8.6, 0.78, 36.97], [-7.88, 5.47, 35.58], [-7.97, 1.9, 35.58], [-9.4, 3.1, 35.58], [-8.6, 0.78, 34.19], [-0.45, 5.51, 34.15], [-9.51, 3.1, 32.75], [-9.6, 6.63, 32.75], [-7.77, 5.46, 32.75], [-0.49, 5.5, 31.37], [-8.62, 0.78, 31.34], [-7.89, 5.51, 29.97], [-8.0, 1.93, 29.94], [-9.43, 3.13, 29.94], [-8.58, 0.89, 28.55], [-0.49, 5.5, 28.58], [-9.48, 3.18, 26.96], [0.13, 6.53, 27.09], [-7.78, 5.49, 27.27], [-0.58, 5.5, 25.92], [-3.79, 0.72, 45.21], [-2.97, 5.46, 44.16], [-3.06, 1.69, 43.97], [-1.25, 0.85, 44.05], [-3.71, 0.79, 42.55], [-2.05, 3.23, 42.71], [-1.34, 0.73, 41.2], [-1.46, 4.24, 41.25], [-2.89, 5.46, 41.25], [-2.08, 3.15, 39.84], [-3.71, 0.78, 39.8], [-2.99, 5.47, 38.41], [-3.08, 1.9, 38.41], [-1.25, 0.73, 38.41], [-3.71, 0.78, 37.02], [-2.08, 3.15, 36.97], [-1.36, 0.74, 35.58], [-1.45, 4.26, 35.58], [-2.88, 5.46, 35.58], [-2.08, 3.15, 34.19], [-3.71, 0.78, 34.15], [-2.99, 5.47, 32.75], [-3.08, 1.9, 32.75], [-1.25, 0.73, 32.75], [-3.7, 0.79, 31.36], [-2.1, 3.15, 31.27], [-1.34, 0.74, 29.92], [-1.42, 4.33, 29.92], [-2.88, 5.46, 29.91], [-2.06, 3.16, 28.4], [-3.69, 0.8, 28.45], [-2.98, 5.35, 26.79], [-2.96, 1.92, 27.23], [-1.25, 0.79, 27.14], [-3.7, 0.67, 25.62], [-7.05, 3.09, 45.21], [-6.23, 0.73, 44.16], [-6.32, 4.06, 43.97], [-4.51, 3.22, 44.05], [-6.97, 3.15, 42.55], [-5.31, 5.6, 42.71], [-4.6, 3.1, 41.2], [-4.72, 6.61, 41.25], [-6.15, 0.73, 41.25], [-5.34, 5.51, 39.84], [-6.97, 3.15, 39.8], [-6.25, 0.74, 38.41], [-6.34, 4.26, 38.41], [-4.51, 3.1, 38.41], [-6.97, 3.15, 37.02], [-5.34, 5.51, 36.97], [-4.62, 3.1, 35.58], [-4.71, 6.63, 35.58], [-6.14, 0.73, 35.58], [-5.34, 5.51, 34.19], [-6.97, 3.15, 34.15], [-6.25, 0.74, 32.75], [-6.34, 4.26, 32.75], [-4.51, 3.1, 32.75], [-6.98, 3.15, 31.41], [-5.34, 5.49, 31.27], [-4.59, 3.1, 29.97], [-4.68, 6.59, 29.91], [-6.1, 0.71, 29.93], [-5.23, 5.57, 28.43], [-6.94, 3.17, 28.7], [-6.29, 0.79, 27.2], [-6.41, 4.19, 27.27], [-4.41, 3.08, 27.1], [-6.98, 3.11, 26.07]], "largest_force_eV_per_A": 0.051}, "notes_on_the_results": {"warnings": ["BaTiO₃'s bare levels, and so the dipole, are those of its partly filled plane, and may be far from a real surface's. So may the line-up, where the crystals hardly bond.", "The joined cell has rearranged, moving an atom of O in P₂O₅ by 2.5 Å, and another search could end elsewhere.", "The crystals have begun to react or mix, and the values include that. These atoms have lost at least half of their shortest bonds to their own crystal, and are bonded to the other: 1 O of P₂O₅ (from P to Ti)."]}, "run_times": ["structure search with the learned potential PET-MAD and D3 (217 atoms): 1,223 s on 16 vCPUs (AMD EPYC).", "r²SCAN+rVV10 potentials and edges of a bulk crystal in our DFT code, 2 runs (5 to 28 atoms): 7 to 17 s each on 16 vCPUs (AMD EPYC, Intel Xeon).", "HSE06 band edges of a bulk crystal in our DFT code (28 atoms): 6 s on 60 vCPUs (AMD EPYC).", "HSE06 band edges of a bulk crystal in our DFT code (5 atoms): 19 s on 16 vCPUs (Intel Xeon).", "r²SCAN+rVV10 relaxation of a slab in our DFT code, 3 runs (105 to 217 atoms): 103 to 1,678 s each on 16 vCPUs (AMD EPYC, Intel Xeon).", "r²SCAN+rVV10 single point of a slab in our DFT code, 3 runs (105 to 217 atoms): 33 to 469 s each on 16 vCPUs (AMD EPYC, Intel Xeon)."]}